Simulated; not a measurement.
{"reaction": "Ru(acac)2(CO)2 + AlCl3 → Ru(acac)Cl(CO)2 + Al(acac)Cl2", "what": "Exchange of ligands in the gas: acac on Ru changes places with Cl on the Al of AlCl3.", "abbreviations": {"acac": "acetylacetonate, C5H7O2"}, "about": "One reaction of two uncharged molecules in the gas. The first is a precursor for atomic layer or chemical vapour deposition, a fragment of one or the product of its earlier exchanges, and the other a co-reactant, etchant, by-product or radical that it may meet. Such reactions run where doses overlap, and are only analogues of those on a surface. The reaction was listed by rule, so the same pair may react faster in another way, and its molecules may never have been made. Each is taken as a monomer, though some, such as BH3 and many of Al's, dimerise. Formulas show which atoms are joined, and no multiple bonds.", "method": {"program": "PySCF 2.15.1, in Gaussian basis sets with density fitting. Elements beyond Kr have scalar-relativistic core potentials, and lighter ones no relativity.", "search": "The learned potential OrbMol-v2 searched each molecule's shapes, conformers and spins. It sought the path from random guesses with the bonds half made, and by drawing the free molecules together, and followed each saddle down on both sides. Isomers of one complex are taken to interconvert freely.", "structures": "The lowest few forms of each molecule and the lowest path's saddles were relaxed in ωB97X-D3(BJ), in def2-TZVP with def2-SVP on C and H. So were that path's intermediates, and the reactants' complex and the deepest one where the potential binds them by over 34 kJ/mol, in one whole spin. That functional also gave the harmonic vibrations (by finite differences), the dipoles, the Mayer bond orders and the Hirshfeld charges, whose free atoms are spherical, spin-restricted Hartree–Fock ones. A structure that is marked as repeated is ωB97X-V's instead, as are its vibrations.", "energies": "Single points on those structures in def2-TZVPD, with no counterpoise correction. ωB97M-V is the main method, and each molecule has the spin that is lowest in it. Open shells are unrestricted, and so is a singlet saddle, pair's complex or molecule with a partly filled d shell, where ωB97X-D3(BJ) finds that lower. Those states were tested for stability only in that functional, from which the others start. The d⁰ molecules of Cr, Ru and Os were tested too, unless a doubt says otherwise, but are taken as open shells only where all four functionals prefer that by 8 kJ/mol or more, since exact exchange favours it. Other singlet molecules are restricted and untested. r²SCAN has no exact exchange, and usually puts barriers too low. Spin–orbit coupling is left out, but for the levels of free O, OH and halogen atoms, which are from separate first-order PBE0 runs in our DFT code.", "thermal_terms": "Ideal gases at 1 bar, of rigid rotors with unscaled harmonic vibrations, each in one conformer. The entropy of modes under about 100 cm⁻¹ is damped by Grimme's formula. All the methods share these terms.", "rates": "Transition-state theory from the free reactants over each saddle, with Eckart's tunnelling. That is in series with their meeting, as hard spheres 5 Å across, and with the products' parting, by detailed balance with such a meeting (or for a single product, with its falling apart at kT/h). They're forward rates, in the limit of high pressure, with any complex in a steady state. An error of 10 kJ/mol changes one eightfold at 300 °C. The shared entropies' error can be tenfold too, and isn't in the spread."}, "known_errors": ["Against measurements on small molecules, ωB97M-V missed three of our five marks. Its reaction enthalpies are off by 7 kJ/mol on average (8%) in 27 cases with no transition metal, which passed, and by 20 (24%) in 14 with one, which missed. Its 16 rates of abstraction are off threefold on average, which passed. Its 12 other rates are off twentyfold, and their changes between like cases by 106%, which missed. The worst are its only two of transition metals: Ti(NMe2)4 with NH3 is ten million times too slow, for no known reason, and Fe(CO)4 with H2, which changes spin, 20,000 times too fast. Its 20 activation energies are off by 7 kJ/mol (42%), which missed. In that order CCSD(T), which lacks that Ti case, is off by 6%, 16%, elevenfold, eightfold and 21%. Four more cases have no calculated rate. Nearly all the rates are of silanes and germanes, and none is of Mo, W, Ru, Rh or Ir, nor of an exchange between centres, a silylation, an addition to an oxo or a transfer of O.", "In 47 random cases with a rate, most of them small, a separate search from other random starts gave one over ten times higher in 1 (2%), by 300,000 times, and over ten times lower in 2.", "DFT refines only the potential's lowest saddle for a stage, unless that fails. "], "molecules": {"Ru(acac)2(CO)2": {"spin": "singlet", "reacting_bonds": ["Ru–O 2.05 Å, order 0.52; summed over that group's 2 donor atoms, 0.96"], "charges_e": ["Ru +0.45"], "dipole_D": 2.99, "symmetry_number": 2}, "AlCl3": {"spin": "singlet", "reacting_bonds": ["Al–Cl 2.07 Å, order 1.27"], "charges_e": ["Al +0.54"], "dipole_D": 0.0, "symmetry_number": 6}, "Ru(acac)Cl(CO)2": {"spin": "singlet", "reacting_bonds": ["Ru–Cl 2.31 Å, order 1.01"], "charges_e": ["Ru +0.46"], "dipole_D": 6.25, "symmetry_number": 1}, "Al(acac)Cl2": {"spin": "singlet", "reacting_bonds": ["Al–O 1.80 Å, order 0.78; summed over that group's 2 donor atoms, 1.56"], "charges_e": ["Al +0.47"], "dipole_D": 7.4, "symmetry_number": 2}}, "reaction_enthalpy_at_298_K_kJ_mol": {"ωB97M-V": -67.6, "PW6B95-D3(BJ)": -79.0, "PBE0-D3(BJ)": -79.6, "r²SCAN-D4": -67.8, "range": "12.0 kJ/mol, 16% of their mean size", "signs": "agree"}, "of_which_zero_point_kJ_mol": -0.3, "reaction_entropy_at_298_K_J_mol_K": 25.5, "ωB97M-V_reaction_free_energy_at_1_bar_kJ_mol": {"100 °C": -77.3, "200 °C": -80.1, "300 °C": -82.9, "400 °C": -85.8}, "paths": [{"whole_spin": "singlet", "tries": 104, "path": "The lowest found. A lower one may exist.", "stages": [{"repeated": "So it was repeated in ωB97X-V, which gave any structure and vibrations here. ", "saddle_between": "the reactants' complex and an intermediate with both the old and the new bonds, by descents on the potential, whose saddle is like this one", "imaginary_mode_cm-1": "74i", "enthalpy_over_the_free_reactants_at_298_K_kJ_mol": {"ωB97M-V": -98.9, "PW6B95-D3(BJ)": -103.8, "PBE0-D3(BJ)": -98.6, "r²SCAN-D4": -86.4, "range": "17.4 kJ/mol, 18% of their mean size", "signs": "agree"}, "of_which_zero_point_kJ_mol": 0.3, "entropy_at_298_K_J_mol_K": -186.9, "parting": ["Ru–O 2.10 Å, order 0.40; summed over that group's 2 donor atoms, 0.46", "Al–Cl 2.15 Å, order 0.97"], "forming": ["Ru–Cl 3.11 Å, order 0.17", "Al–O 1.80 Å, order 0.77"], "charge_on_the_first_reactants_atoms_e": 0.33, "structure_Å": "Ru 0.00 0.00 0.00; C 0.12 1.52 4.04; H 0.26 2.53 4.46; H 0.95 0.86 4.35; H -0.82 1.10 4.45; C 0.00 1.54 2.54; O 0.21 0.41 1.98; C -0.36 2.72 1.88; H -0.51 3.61 2.50; C -0.62 2.84 0.51; C -1.11 4.15 -0.05; H -0.54 4.41 -0.95; H -1.04 4.97 0.69; H -2.17 4.02 -0.34; O -0.51 1.92 -0.37; C 1.73 -3.82 1.23; H 1.81 -4.45 2.12; H 1.51 -4.45 0.36; H 2.70 -3.32 1.04; C 0.65 -2.77 1.34; O 0.57 -1.99 0.36; C -0.18 -2.79 2.50; H 0.11 -3.45 3.31; C -1.40 -2.14 2.62; C -2.22 -2.29 3.87; H -2.42 -1.29 4.30; H -3.20 -2.73 3.61; H -1.73 -2.92 4.62; O -1.89 -1.41 1.67; C 1.74 0.37 -0.35; O 2.84 0.61 -0.56; C -0.31 -0.46 -1.83; O -0.48 -0.71 -2.93; Al -3.46 -0.56 1.44; Cl -3.58 1.01 2.89; Cl -3.05 0.21 -0.52; Cl -5.07 -1.92 1.52"}, {"saddle_between": "an intermediate with both the old and the new bonds and the products' complex, by descents on the potential, whose saddle is like this one", "imaginary_mode_cm-1": "32i", "enthalpy_over_the_free_reactants_at_298_K_kJ_mol": {"ωB97M-V": -132.0, "PW6B95-D3(BJ)": -135.2, "PBE0-D3(BJ)": -126.2, "r²SCAN-D4": -120.9, "range": "14.3 kJ/mol, 11% of their mean size", "signs": "agree"}, "of_which_zero_point_kJ_mol": 5.3, "entropy_at_298_K_J_mol_K": -209.4, "parting": ["Ru–O 2.12 Å, order 0.29", "Al–Cl 2.31 Å, order 0.67"], "forming": ["Ru–Cl 2.41 Å, order 0.59", "Al–O 1.83 Å, order 0.74; summed over that group's 2 donor atoms, 1.08"], "charge_on_the_first_reactants_atoms_e": 0.37, "structure_Å": "Ru 0.00 0.00 0.00; C 4.46 -4.34 1.03; H 4.14 -5.40 0.99; H 5.09 -4.17 0.14; H 5.03 -4.17 1.94; C 3.23 -3.48 0.93; O 2.60 -3.55 -0.17; C 2.85 -2.66 2.01; H 3.42 -2.70 2.93; C 1.84 -1.70 1.90; C 1.58 -0.75 3.02; H 0.51 -0.81 3.30; H 1.79 0.28 2.70; H 2.19 -0.98 3.90; O 1.13 -1.59 0.83; C -2.77 1.91 -2.65; H -2.80 2.90 -2.17; H -2.08 1.98 -3.51; H -3.78 1.65 -3.01; C -2.23 0.90 -1.67; O -1.09 1.22 -1.19; C -2.97 -0.26 -1.39; H -3.92 -0.37 -1.93; C -2.62 -1.27 -0.49; C -3.50 -2.48 -0.32; H -3.68 -2.65 0.75; H -2.96 -3.36 -0.70; H -4.46 -2.38 -0.85; O -1.56 -1.29 0.22; C 1.52 1.09 -0.27; O 2.44 1.75 -0.44; C -0.55 0.98 1.49; O -0.92 1.60 2.38; Al 0.82 -3.20 -0.46; Cl 0.48 -4.58 -2.08; Cl -0.31 -4.12 1.13; Cl 0.54 -1.41 -1.88"}], "lowest_complexes_found": [{"what": "the products' complex", "enthalpy_over_the_free_reactants_at_298_K_kJ_mol": {"ωB97M-V": -205.4, "PW6B95-D3(BJ)": -213.2, "PBE0-D3(BJ)": -195.3, "r²SCAN-D4": -182.4, "range": "30.8 kJ/mol, 15% of their mean size", "signs": "agree"}, "entropy_at_298_K_J_mol_K": -194.9, "parting": ["Ru–O 4.14 Å, order 0.00", "Al–Cl 2.69 Å, order 0.34"], "forming": ["Ru–Cl 2.39 Å, order 0.67", "Al–O 1.84 Å, order 0.76; summed over that group's 2 donor atoms, 1.48"], "other_bonds_between_the_two": ["Ru–Cl 2.37 Å, order 0.75", "O–Al 1.96 Å, order 0.45"], "charge_on_the_first_reactants_atoms_e": 0.34}, {"what": "an intermediate with both the old and the new bonds", "enthalpy_over_the_free_reactants_at_298_K_kJ_mol": {"ωB97M-V": -161.2, "PW6B95-D3(BJ)": -165.2, "PBE0-D3(BJ)": -151.4, "r²SCAN-D4": -143.1, "range": "22.1 kJ/mol, 14% of their mean size", "signs": "agree"}, "entropy_at_298_K_J_mol_K": -192.0, "parting": ["Ru–O 2.12 Å, order 0.20", "Al–Cl 2.39 Å, order 0.53"], "forming": ["Ru–Cl 2.36 Å, order 0.80", "Al–O 1.90 Å, order 0.64; summed over that group's 2 donor atoms, 1.11"], "charge_on_the_first_reactants_atoms_e": 0.38}, {"what": "the reactants' complex", "enthalpy_over_the_free_reactants_at_298_K_kJ_mol": {"ωB97M-V": -148.9, "PW6B95-D3(BJ)": -144.9, "PBE0-D3(BJ)": -136.6, "r²SCAN-D4": -129.5, "range": "19.4 kJ/mol, 14% of their mean size", "signs": "agree"}, "entropy_at_298_K_J_mol_K": -190.6, "parting": ["Ru–O 2.07 Å, order 0.46; summed over that group's 2 donor atoms, 0.66", "Al–Cl 2.11 Å, order 1.13"], "forming": ["Ru–Cl 3.79 Å, order 0.00", "Al–O 1.87 Å, order 0.63"], "charge_on_the_first_reactants_atoms_e": 0.36}]}], "rates": {"°C": [100, 200, 300, 400], "log10_rate_constant_cm3_per_molecule_and_s": {"ωB97M-V": [-9.6, -9.6, -9.6, -9.5], "PW6B95-D3(BJ)": [-9.6, -9.6, -9.6, -9.5], "PBE0-D3(BJ)": [-9.6, -9.6, -9.6, -9.6], "r²SCAN-D4": [-9.6, -9.6, -9.6, -9.7], "range": [0.0, 0.0, 0.0, 0.2]}, "ωB97M-V_log10_chance_per_collision": [0.0, 0.0, 0.0, 0.0], "ωB97M-V_limited_at_300_°C_by": "the reactants' meeting, so this is only a ceiling, and the need to line up can make the real rate far lower", "ωB97M-V_tunnelling_factor_at_the_highest_saddle": [1.0, 1.0, 1.0, 1.0]}, "doubts": ["Some of these results are doubtful; see the notes after them."], "notes_on_the_results": {"doubts": ["Its highest saddle lies below the free reactants in electronic energy, where transition-state theory overstates the rate. No barrier was sought on the way into the complex before it."]}, "run_times": ["search over shapes, conformers and spins, with the learned potential OrbMol-v2 (33 atoms): 311 s on 16 vCPUs (AMD EPYC).", "ωB97X-D3(BJ) relaxations and vibrations, and single points in four functionals, in PySCF (33 atoms): 7,561 s on 32 vCPUs (AMD EPYC).", "search over shapes, conformers and spins, with the learned potential OrbMol-v2, 3 runs (4 to 20 atoms): 13 to 197 s each on 4 vCPUs (AMD EPYC, Intel Xeon).", "ωB97X-D3(BJ) relaxations and vibrations, and single points in four functionals, in PySCF (4 atoms): 68 s on 4 vCPUs (AMD EPYC).", "ωB97X-D3(BJ) relaxations and vibrations, and single points in four functionals, in PySCF (20 atoms): 5,301 s on 16 vCPUs (Intel Xeon).", "ωB97X-D3(BJ) relaxations and vibrations, and single points in four functionals, in PySCF (17 atoms): 1,246 s on 8 vCPUs (AMD EPYC).", "search for a reaction's path, with the learned potential OrbMol-v2 (37 atoms): 2,228 s on 16 vCPUs (AMD EPYC).", "ωB97X-D3(BJ) saddle search and vibrations, and single points in four functionals, in PySCF, 2 runs (37 atoms): 16,140 to 22,679 s each on 32 vCPUs (AMD EPYC, Intel Xeon).", "ωB97X-V saddle search and vibrations, and single points in four functionals, in PySCF (37 atoms): 36,389 s on 32 vCPUs (Intel Xeon).", "ωB97X-D3(BJ) relaxation of a complex, its vibrations, and single points in four functionals, in PySCF, 3 runs (37 atoms): 21,659 to 27,037 s each on 32 vCPUs (AMD EPYC)."]}